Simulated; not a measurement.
{"formula": "Cu2HfS3", "space_group": "P2_1/m", "property": "effective masses", "method": {"name": "r²SCAN without spin–orbit coupling or phonons, as the bare bands' conductivity masses, averaged over each edge's carriers at 300 K", "program": "The DFT code and BoltzTraP2 26.3.1"}, "notes": ["A carrier's mass is the harmonic mean over directions.", "The distance to the next band is the least at one k-point, among the states within 0.1 eV of the edge.", "Coordinates of k are in the reciprocal axes of the conventional cell.", "The remaining notes are on the crystal's structure and ground state.", "r²SCAN puts Cu's and Ag's filled d levels too high, so such a compound's gap is typically 0.6 to 1.1 eV too narrow, and can close."], "caution": "Some of these results are doubtful; see the notes after them.", "structure": {"cell": {"a": 6.153, "b": 3.68, "c": 10.117, "beta": 94.22}, "sites": [["Cu", "2e", 0.0537, 0.25, 0.413], ["Cu", "2e", 0.6433, 0.25, 0.2571], ["Hf", "2e", 0.9876, 0.25, 0.8285], ["S", "2e", 0.2062, 0.25, 0.627], ["S", "2e", 0.2773, 0.25, 0.2483], ["S", "2e", 0.7803, 0.25, 0.0539]], "relaxed_in": "r²SCAN", "starting_structure": "a guess, made by putting other elements into another crystal's structure, and relaxing or resizing it with learned potentials"}, "values": {"electron_mass_mₑ": 1.1, "electron_masses_by_direction_mₑ": {"along b": 0.45, "at 26° from the normal to the bc plane": 2.2, "at 4° from [10−1]": 19}, "electron_density_of_states_mass_mₑ": 2.6, "effective_density_of_conduction_states_at_300_K_per_cm3": 1.1e+20, "conduction_bottom_at": "zone-boundary point k = (0.5, 0, −0.5)", "distance_to_the_next_conduction_band_eV": 0.22, "hole_mass_mₑ": 0.69, "hole_masses_by_direction_mₑ": {"along b": 0.34, "at 2° from [101]": 0.93, "at 26° from a": 2.9}, "hole_density_of_states_mass_mₑ": 0.9, "effective_density_of_valence_states_at_300_K_per_cm3": 2.2e+19, "valence_top_at": "Γ", "distance_to_the_next_valence_band_eV": 0.1}, "ground_state": {"method": "r²SCAN", "program": "dft", "energy_above_hull_meV_per_atom": 0, "magnetic_order": "none"}, "notes_on_the_results": {"notes": ["The gap of these bands, 0.71 eV, is well under HSE06's with spin–orbit coupling, 1.40, so their edges may be other states than the real ones, or have other shapes."], "on_the_method": {"known_error": "These bands' gap is far from HSE06's, which our tests don't cover, and a light band's mass can then be off by a factor of two or more."}}, "run_times": {"this_property": ["r²SCAN single point with band energies, 6 runs (12 atoms, 100 k-points): from 11 s (bands at 72 k-points) to 19 s (bands at 257 k-points) on 16 vCPUs (AMD EPYC), summing to 96 s.", "r²SCAN single point with band energies (12 atoms, 100 k-points, bands at 1 k-point): 14 s on 4 vCPUs (AMD EPYC).", "BoltzTraP2, band interpolation and Boltzmann transport (12 atoms, 5 bands, 583 irreducible k-points): 28 s on 4 vCPUs (AMD EPYC).", "Together these used 28 vCPU-minutes."]}}